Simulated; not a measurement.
{"formula": "La3CoAg", "space_group": "Pnma", "property": "Bader charges", "method": {"name": "r²SCAN, with Bader's analysis of the density", "program": "our DFT code", "known_error": "In our tests on over 100 crystals, our DFT code's and VASP's mean charges of an element differed by 0.01 e in the median, and by about 0.3 e at most, in perchlorates, where our DFT code's match a calculation with all the electrons."}, "notes": ["Sites are numbered by element in the order of the structure's list, and are given only where an element's atoms differ by 0.05 e or more.", "A Bader charge is not an oxidation state: in a salt it's usually smaller, and in an alloy it also counts how the atoms share the space.", "Our own script averages the atoms' charges, and gives any maximum of the density on a bond between two like atoms of a non-metal or metalloid to those atoms.", "Electrons between the atoms, as in an electride, count as an atom's unless the density has a maximum there."], "structure": {"cell": {"a": 8.298, "b": 4.866, "c": 14.045}, "sites": [["La", "4c", 0.0174, 0.25, 0.1075], ["La", "4c", 0.1507, 0.25, 0.5152], ["La", "4c", 0.3077, 0.25, 0.7971], ["Co", "4c", 0.189, 0.25, 0.9442], ["Ag", "4c", 0.4002, 0.25, 0.1695]], "relaxed_in": "r²SCAN", "starting_structure": "a guess, made by putting other elements into another crystal's structure, and relaxing or resizing it with learned potentials"}, "values": {"mean_charges_e": {"La": 1.0, "Co": -1.6, "Ag": -1.41}, "charges_of_unlike_sites_e": {"La1": 1.02, "La2": 1.04, "La3": 0.95}, "mean_basin_volumes_Å3": {"La": 27.2, "Co": 25.5, "Ag": 34.5}}, "ground_state": {"method": "r²SCAN", "program": "our DFT code", "energy_above_hull_meV_per_atom": 0, "magnetic_order": "none"}, "run_times": {"this_property": ["Our DFT code, r²SCAN single point with Bader charges (20 atoms, 150 k-points): 30 s on 16 vCPUs (AMD EPYC)."]}}